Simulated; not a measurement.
{"series": "Core-level shifts of the host's atoms around a guest on a site of In next to Sn on a site of In in zinc-blende InP", "what_changes": "the guest and the charge, and with them at times the shape or the kind of site", "about": "These values are gathered from the members' own records, and the series may have further members that aren't given here. A pair of members is compared in the methods that have both. The methods disagree on it if two put it in opposite orders, each by more than any stated margin, and it's otherwise too close to tell if one is within that margin. Signs are counted likewise. A percentage is null where the mean size is within the margin. Agreement between methods doesn't show that they're right.", "quantities": [{"quantity": "the P 2p shift of any P that is bonded to H, or else of the defect's own P, or else of the one whose bonds it changes most, or if our count of bonds finds none, of the one within 5.5 Å that has the largest initial-state shift, against its own site in the perfect crystal (or, if it's on none, the mean of the sites), in eV", "methods_and_checks": ["Each is a ΔSCF shift in VASP, with a whole core hole, on r²SCAN's structure in a cell of 216 sites, and is positive for a higher binding energy. A small v is a vacancy. This method missed its lab check: r²SCAN's shifts of hosts' atoms were a mean 56% off those measured for the same bonds at surfaces, at interfaces and in films, mostly too large at charged defects and too small at neutral ones, and its shifts of guests were 89% off. That of Si–H in silicon had the wrong sign, and no metal's line was checked. In our tests on a few gas molecules, the frozen core of this PAW file for P made P 2p shifts about 8% larger than all-electron ΔSCF's in PySCF. With one k-point, atoms that should be alike beside a deep defect in silicon can differ in their places and shifts, and the most shifted of them is the one given. This host's narrow gap probably gives it the same error."], "members": [{"member": "Be_In–Sn_In(0)", "note": "The P is on or near a site of its own, 2.3 Å from the nearest part of the defect, and has 1 Be at 2.30 Å, 1 Sn at 2.54 Å and 2 In at 2.60 Å. Another P's initial-state shift in r²SCAN is the other way, -0.19 eV against this one's +0.26.", "r²SCAN": 0.26, "HSE06": 0.26, "PBEsol": 0.24}, {"member": "Cd_In–Sn_In(0)", "note": "The P is on or near a site of its own, 2.5 Å from the nearest part of the defect, and has 1 Sn at 2.50 Å, 2 In at 2.57 Å and 1 Cd at 2.58 Å. Another P's initial-state shift in r²SCAN is the other way, -0.31 eV against this one's +0.13.", "r²SCAN": 0.13, "HSE06": 0.12, "PBEsol": 0.12}, {"member": "Mg_In–Sn_In(0)", "note": "The P is on or near a site of its own, 2.5 Å from the nearest part of the defect, and has 1 Sn at 2.50 Å, 1 Mg at 2.55 Å and 2 In at 2.58 Å.", "r²SCAN": 0.06, "HSE06": 0.04, "PBEsol": 0.03}], "agreement": {"margin": 0.1, "all methods": {"on_each_member's_sign": {"agree": 2, "disagree": 0, "too_close_to_tell": 1}, "on_each_pair's_order": {"agree": 2, "disagree": 0, "too_close_to_tell": 1}}, "HSE06 against r²SCAN": {"on_each_member's_sign": {"agree": 2, "disagree": 0, "too_close_to_tell": 1}, "on_each_pair's_order": {"agree": 2, "disagree": 0, "too_close_to_tell": 1}, "mean_difference": -0.01, "mean_absolute_difference_as_percent_of_the_mean_size": 6.7, "mean_absolute_difference_in_changes_between_members_as_percent_of_their_mean_size": 10.0}, "PBEsol against r²SCAN": {"on_each_member's_sign": {"agree": 2, "disagree": 0, "too_close_to_tell": 1}, "on_each_pair's_order": {"agree": 2, "disagree": 0, "too_close_to_tell": 1}, "mean_difference": -0.02, "mean_absolute_difference_as_percent_of_the_mean_size": 13.3, "mean_absolute_difference_in_changes_between_members_as_percent_of_their_mean_size": 10.0}}}]}